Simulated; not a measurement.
{"series": "Thermal ALD from RhCl3 and AlH3(N(CH3)3)", "what_changes": "the film or its face", "about": "These values are gathered from the members' own records, and the series may have further members that aren't given here. A pair of members is compared in the methods that have both. The methods disagree on it if two put it in opposite orders, each by more than any stated margin, and it's otherwise too close to tell if one is within that margin. Signs are counted likewise. A percentage is null where the mean size is within the margin. Agreement between methods doesn't show that they're right.", "quantities": [{"quantity": "the lowest temperature at which the film grows, limited or not, in K", "methods_and_checks": ["Our own mean-field simulations of thermal ALD on one face of the film, every 25 °C from 50 to 650 °C, with rate constants from plane-wave DFT: rev-vdW-DF2's structures and vibrations, and each functional's single points. Doses are 10 Pa of the precursor for 2 s and 100 Pa of each co-reactant for 10 s. optB88-vdW is close kin to rev-vdW-DF2, and RPBE has no dispersion, which can give a molecule a false barrier to landing. The model has only the film's own surface and buries free carbon only where a quantity says so, so it can miss the decomposition that ends a real window. It assumes that by-products never return, so that an uphill cycle can run, that a dose of Si or B limits itself, and that just one layer of a compound film can react in a cycle, and mixes freely. It also assumes that H and a co-reactant's own species don't crowd the precursor's, though in DFT's layers they do. Many windows rest on that, so a note gives rev-vdW-DF2's value with shared crowding where it differs. Each cycle has its own list of steps, whose choice can change a carbon-bearing precursor's growth hundreds of times, and decide whether there is any. A full layer can jam, since a step's products need their whole size in it, which can give a false lack of growth. Growth can be very sensitive to those sizes: making one residue 7% smaller cut one cycle's a hundredfold, and giving fragments that differ only in H their own sizes, in place of one, moved some onsets by over 200 K, in several functionals alike. Growth counts as the film's where it's near its composition, the precursor doesn't go on depositing with its residues, and no one foreign solid stays favoured, with over one atom a nm² of its foreign elements on the face, through all the doses (in unlimited growth, the precursor's) of the last cycle, or of most of the last ones where they swing. One usually is after some dose, so a real film may be impure. Growth doesn't count as self-limited where a longer dose of the precursor, or of a co-reactant with Al or Zn, was found to raise the deposit steeply, to several layers. All four functionals put every checked deposition from a halide, a carbonyl or RuO4 too far uphill, by about half of its enthalpy's mean size, so a lack of growth, or etching, may be false even where they agree. This model missed our pass mark against published processes (70% of each outcome right, and temperatures within 50 K, better than guessing their median and 75% in order). So did an earlier version, whose cases guided its changes. It ran at its own doses, on flat faces, and is fitted to no case, but wasn't built blind to any. Growth counted, self-limited or not, at any temperature that the paper tried, unless one foreign solid stayed favoured. The figures are rev-vdW-DF2's. Its new cases are too few for a pass. Of 6 processes that grew the metal, it grew it in 3, but all of those are just old cases with one more dose. In 6 that grew an oxide or a nitride, it grew no metal, but nothing else either. For 7 precursors, its temperatures of decomposition were a mean 219 K from the published ones (42% of the absolute temperature; +162 K with its sign), or 120 K (23%; +40 K) if their carbon can become graphite, against 85 K for guessing their median. Many of the published ones are only upper bounds, and one is disputed. On the old cases, which are no test of the changes, it grew the metal in 19 of the 24 that did (RPBE in 4, and rev-vdW-DF2 in 2 if every adsorbate crowds every other), and wrongly in 3 of the 11 that didn't. It was off by 78 K (16%; +58 K) in 18 lowest reported temperatures of growth, against 47 K for guessing, and by 267 K (50%; +255 K) in 8 of decomposition, or 126 K (24%; +37 K) with graphite, against 86 K. Temperatures outside 50 to 650 °C count as those ends, and without graphite 9 of the 15 precursors didn't decompose below 650 °C. Most of the processes that grew the metal burn the ligands of Ru, Rh or Ir, and none confirms the model's growth from a chloride, or of a silicide or an aluminide. The model also missed our pass mark on published processes for Co, Cu, Ni, Pt, W and four nitrides, with no silicide or aluminide among them. They were listed beforehand, but the model was then changed after runs on closely related cycles, and a few weren't calculated. In rev-vdW-DF2 it grew the metal in 13 of 15 that did (7 if every adsorbate crowds every other, and 4 in RPBE), though two of those were only a Cu precursor's own decomposition. The count stayed at 13 until more of nitrogen's steps were added, which made it 14, but that came after these results had been seen, so the gain is no test. It grew the metal in just 2 of 12 more that had been set aside as poorer tests. It grew a conducting nitride in 2 of 10 that did, and only from 450 °C. Of 28 that gave an oxide, another nitride or nothing, it wrongly grew the conductor in 11 (4 with that crowding), and nothing in 14. With O₂ or O₃ as the only co-reactant, all 12 processes of Co, Cu, Ni and W really gave oxides, but it gave the metal in 7. It was off by a mean 122 K (23% of the absolute temperature; +89 K with its sign) in 11 lowest reported temperatures of growth, most of all on the nitrides, against 79 K for guessing their median. In 11 temperatures of decomposition, many only bounds and none on Cu or Ni, it was off by 264 K (51%; +264 K), or 135 K (26%; +84 K) with graphite, against 66 K. Those figures count as 650 °C the 2 that didn't grow below that, and the 7 that didn't decompose (1 with graphite)."], "members": [{"member": "Rh(111)", "note": "None up to 923 K in rev-vdW-DF2, r²SCAN+rVV10 and optB88-vdW. With shared crowding, 573 K. The cycles already deposit from 348 K in rev-vdW-DF2 (solid C), 398 K in r²SCAN+rVV10 (solid C), 348 K in optB88-vdW (solid C) and 373 K in RPBE (solid RhAl), and only the favouring of that solid keeps this from counting. How much of it would form wasn't calculated. No calculated solid limits how fast AlHCl2 can leave, so that volatility is assumed. AlCl or AlCl3 leaves as fast as its vapour pressure in the model allows at 175 to 250 °C in rev-vdW-DF2; 275 to 375 °C in r²SCAN+rVV10; 75 and 150 to 225 °C in optB88-vdW. That rate is an upper bound, and the pressure can be several powers of ten off, so any etching, onset or end of growth there is unsure. In rev-vdW-DF2, if it is as volatile as RhI3, RhCl3's dose is over 10,000 times its vapour pressure at 50 to 575 °C, so it would probably just condense there. The model doesn't let it, so any growth there may be false. At 75 and 175 to 200 °C in rev-vdW-DF2; 300 to 325 °C in r²SCAN+rVV10; 50, 100 and 150 to 175 °C in optB88-vdW the cycles don't settle, but swing, and their mean is given. Such swings need the model's uniform layer, and may not be real. Near or below the simulated amounts of AlCl*, DFT's layers rebuild the face or react, so their saturation is unsure, and a real face may go on reacting.", "RPBE": 423.0}, {"member": "RhAl(110)", "note": "None up to 923 K in rev-vdW-DF2 and optB88-vdW. The cycles already deposit from 323 K in rev-vdW-DF2 (solid AlCl3), 323 K in optB88-vdW (solid AlCl3) and 323 K in RPBE (solid AlCl3), and only the favouring of that solid keeps this from counting. How much of it would form wasn't calculated. Any metal from the precursor by itself grows at this compound face's rates, though it would soon cover the face, so such growth may be false. AlCl or AlCl3 leaves as fast as its vapour pressure in the model allows at 175 °C in rev-vdW-DF2; 50 to 75 and 150 to 175 °C in optB88-vdW. That rate is an upper bound, and the pressure can be several powers of ten off, so any etching, onset or end of growth there is unsure. In rev-vdW-DF2, if it is as volatile as RhI3, RhCl3's dose is over 10,000 times its vapour pressure at 50 to 575 °C, so it would probably just condense there. The model doesn't let it, so any growth there may be false. At 75 to 100 °C in rev-vdW-DF2; 75 and 150 °C in optB88-vdW; 75 °C in RPBE the cycles don't settle, but swing, and their mean is given. Such swings need the model's uniform layer, and may not be real. In rev-vdW-DF2 at 100 to 125 and 250 °C a dose converts or removes nearly all of the main solid in the one layer within reach, so with a deeper reach it might go on. Near or below the simulated amounts of Cl*, DFT's layers rebuild the face or react, so their saturation is unsure, and a real face may go on reacting.", "r²SCAN+rVV10": 398.0, "RPBE": 348.0}]}, {"quantity": "the lowest temperature at which the precursor by itself goes on depositing its metal, or a carbide, nitride, oxide or phosphide of it, in K", "methods_and_checks": ["Our own mean-field simulations of thermal ALD on one face of the film, every 25 °C from 50 to 650 °C, with rate constants from plane-wave DFT: rev-vdW-DF2's structures and vibrations, and each functional's single points. Doses are 10 Pa of the precursor for 2 s and 100 Pa of each co-reactant for 10 s. optB88-vdW is close kin to rev-vdW-DF2, and RPBE has no dispersion, which can give a molecule a false barrier to landing. The model has only the film's own surface and buries free carbon only where a quantity says so, so it can miss the decomposition that ends a real window. It assumes that by-products never return, so that an uphill cycle can run, that a dose of Si or B limits itself, and that just one layer of a compound film can react in a cycle, and mixes freely. It also assumes that H and a co-reactant's own species don't crowd the precursor's, though in DFT's layers they do. Many windows rest on that, so a note gives rev-vdW-DF2's value with shared crowding where it differs. Each cycle has its own list of steps, whose choice can change a carbon-bearing precursor's growth hundreds of times, and decide whether there is any. A full layer can jam, since a step's products need their whole size in it, which can give a false lack of growth. Growth can be very sensitive to those sizes: making one residue 7% smaller cut one cycle's a hundredfold, and giving fragments that differ only in H their own sizes, in place of one, moved some onsets by over 200 K, in several functionals alike. Growth counts as the film's where it's near its composition, the precursor doesn't go on depositing with its residues, and no one foreign solid stays favoured, with over one atom a nm² of its foreign elements on the face, through all the doses (in unlimited growth, the precursor's) of the last cycle, or of most of the last ones where they swing. One usually is after some dose, so a real film may be impure. Growth doesn't count as self-limited where a longer dose of the precursor, or of a co-reactant with Al or Zn, was found to raise the deposit steeply, to several layers. All four functionals put every checked deposition from a halide, a carbonyl or RuO4 too far uphill, by about half of its enthalpy's mean size, so a lack of growth, or etching, may be false even where they agree. This model missed our pass mark against published processes (70% of each outcome right, and temperatures within 50 K, better than guessing their median and 75% in order). So did an earlier version, whose cases guided its changes. It ran at its own doses, on flat faces, and is fitted to no case, but wasn't built blind to any. Growth counted, self-limited or not, at any temperature that the paper tried, unless one foreign solid stayed favoured. The figures are rev-vdW-DF2's. Its new cases are too few for a pass. Of 6 processes that grew the metal, it grew it in 3, but all of those are just old cases with one more dose. In 6 that grew an oxide or a nitride, it grew no metal, but nothing else either. For 7 precursors, its temperatures of decomposition were a mean 219 K from the published ones (42% of the absolute temperature; +162 K with its sign), or 120 K (23%; +40 K) if their carbon can become graphite, against 85 K for guessing their median. Many of the published ones are only upper bounds, and one is disputed. On the old cases, which are no test of the changes, it grew the metal in 19 of the 24 that did (RPBE in 4, and rev-vdW-DF2 in 2 if every adsorbate crowds every other), and wrongly in 3 of the 11 that didn't. It was off by 78 K (16%; +58 K) in 18 lowest reported temperatures of growth, against 47 K for guessing, and by 267 K (50%; +255 K) in 8 of decomposition, or 126 K (24%; +37 K) with graphite, against 86 K. Temperatures outside 50 to 650 °C count as those ends, and without graphite 9 of the 15 precursors didn't decompose below 650 °C. Most of the processes that grew the metal burn the ligands of Ru, Rh or Ir, and none confirms the model's growth from a chloride, or of a silicide or an aluminide. The model also missed our pass mark on published processes for Co, Cu, Ni, Pt, W and four nitrides, with no silicide or aluminide among them. They were listed beforehand, but the model was then changed after runs on closely related cycles, and a few weren't calculated. In rev-vdW-DF2 it grew the metal in 13 of 15 that did (7 if every adsorbate crowds every other, and 4 in RPBE), though two of those were only a Cu precursor's own decomposition. The count stayed at 13 until more of nitrogen's steps were added, which made it 14, but that came after these results had been seen, so the gain is no test. It grew the metal in just 2 of 12 more that had been set aside as poorer tests. It grew a conducting nitride in 2 of 10 that did, and only from 450 °C. Of 28 that gave an oxide, another nitride or nothing, it wrongly grew the conductor in 11 (4 with that crowding), and nothing in 14. With O₂ or O₃ as the only co-reactant, all 12 processes of Co, Cu, Ni and W really gave oxides, but it gave the metal in 7. It was off by a mean 122 K (23% of the absolute temperature; +89 K with its sign) in 11 lowest reported temperatures of growth, most of all on the nitrides, against 79 K for guessing their median. In 11 temperatures of decomposition, many only bounds and none on Cu or Ni, it was off by 264 K (51%; +264 K), or 135 K (26%; +84 K) with graphite, against 66 K. Those figures count as 650 °C the 2 that didn't grow below that, and the 7 that didn't decompose (1 with graphite)."], "members": [{"member": "Rh(111)", "note": "In rev-vdW-DF2, if it is as volatile as RhI3, RhCl3's dose is over 10,000 times its vapour pressure at 50 to 575 °C, so it would probably just condense there. The model doesn't let it, so any growth there may be false.", "rev-vdW-DF2": 523.0, "r²SCAN+rVV10": 573.0, "optB88-vdW": 523.0, "RPBE": 423.0}, {"member": "RhAl(110)", "note": "Any metal from the precursor by itself grows at this compound face's rates, though it would soon cover the face, so such growth may be false. In rev-vdW-DF2, if it is as volatile as RhI3, RhCl3's dose is over 10,000 times its vapour pressure at 50 to 575 °C, so it would probably just condense there. The model doesn't let it, so any growth there may be false. Near or below the simulated amounts of Cl*, DFT's layers rebuild the face or react, so their saturation is unsure, and a real face may go on reacting.", "rev-vdW-DF2": 448.0, "r²SCAN+rVV10": 523.0, "optB88-vdW": 473.0, "RPBE": 398.0}], "agreement": {"margin": 25.0, "all methods but RPBE": {"on_each_member's_sign": {"agree": 2, "disagree": 0}, "on_each_pair's_order": {"agree": 1, "disagree": 0}}, "all methods": {"on_each_member's_sign": {"agree": 2, "disagree": 0}, "on_each_pair's_order": {"agree": 0, "disagree": 0, "too_close_to_tell": 1}}, "r²SCAN+rVV10 against rev-vdW-DF2": {"on_each_member's_sign": {"agree": 2, "disagree": 0}, "on_each_pair's_order": {"agree": 1, "disagree": 0}, "mean_difference": 62.5, "mean_absolute_difference_as_percent_of_the_mean_size": 12.9, "mean_absolute_difference_in_changes_between_members_as_percent_of_their_mean_size": 33.3}, "optB88-vdW against rev-vdW-DF2": {"on_each_member's_sign": {"agree": 2, "disagree": 0}, "on_each_pair's_order": {"agree": 1, "disagree": 0}, "mean_difference": 12.5, "mean_absolute_difference_as_percent_of_the_mean_size": 2.6, "mean_absolute_difference_in_changes_between_members_as_percent_of_their_mean_size": 33.3}, "RPBE against rev-vdW-DF2": {"on_each_member's_sign": {"agree": 2, "disagree": 0}, "on_each_pair's_order": {"agree": 0, "disagree": 0, "too_close_to_tell": 1}, "mean_difference": -75.0, "mean_absolute_difference_as_percent_of_the_mean_size": 15.4, "mean_absolute_difference_in_changes_between_members_as_percent_of_their_mean_size": 66.7}}}, {"quantity": "the width of the film's window of self-limited growth up to 400 °C, in K (25 for each temperature in it)", "methods_and_checks": ["Our own mean-field simulations of thermal ALD on one face of the film, every 25 °C from 50 to 650 °C, with rate constants from plane-wave DFT: rev-vdW-DF2's structures and vibrations, and each functional's single points. Doses are 10 Pa of the precursor for 2 s and 100 Pa of each co-reactant for 10 s. optB88-vdW is close kin to rev-vdW-DF2, and RPBE has no dispersion, which can give a molecule a false barrier to landing. The model has only the film's own surface and buries free carbon only where a quantity says so, so it can miss the decomposition that ends a real window. It assumes that by-products never return, so that an uphill cycle can run, that a dose of Si or B limits itself, and that just one layer of a compound film can react in a cycle, and mixes freely. It also assumes that H and a co-reactant's own species don't crowd the precursor's, though in DFT's layers they do. Many windows rest on that, so a note gives rev-vdW-DF2's value with shared crowding where it differs. Each cycle has its own list of steps, whose choice can change a carbon-bearing precursor's growth hundreds of times, and decide whether there is any. A full layer can jam, since a step's products need their whole size in it, which can give a false lack of growth. Growth can be very sensitive to those sizes: making one residue 7% smaller cut one cycle's a hundredfold, and giving fragments that differ only in H their own sizes, in place of one, moved some onsets by over 200 K, in several functionals alike. Growth counts as the film's where it's near its composition, the precursor doesn't go on depositing with its residues, and no one foreign solid stays favoured, with over one atom a nm² of its foreign elements on the face, through all the doses (in unlimited growth, the precursor's) of the last cycle, or of most of the last ones where they swing. One usually is after some dose, so a real film may be impure. Growth doesn't count as self-limited where a longer dose of the precursor, or of a co-reactant with Al or Zn, was found to raise the deposit steeply, to several layers. All four functionals put every checked deposition from a halide, a carbonyl or RuO4 too far uphill, by about half of its enthalpy's mean size, so a lack of growth, or etching, may be false even where they agree. This model missed our pass mark against published processes (70% of each outcome right, and temperatures within 50 K, better than guessing their median and 75% in order). So did an earlier version, whose cases guided its changes. It ran at its own doses, on flat faces, and is fitted to no case, but wasn't built blind to any. Growth counted, self-limited or not, at any temperature that the paper tried, unless one foreign solid stayed favoured. The figures are rev-vdW-DF2's. Its new cases are too few for a pass. Of 6 processes that grew the metal, it grew it in 3, but all of those are just old cases with one more dose. In 6 that grew an oxide or a nitride, it grew no metal, but nothing else either. For 7 precursors, its temperatures of decomposition were a mean 219 K from the published ones (42% of the absolute temperature; +162 K with its sign), or 120 K (23%; +40 K) if their carbon can become graphite, against 85 K for guessing their median. Many of the published ones are only upper bounds, and one is disputed. On the old cases, which are no test of the changes, it grew the metal in 19 of the 24 that did (RPBE in 4, and rev-vdW-DF2 in 2 if every adsorbate crowds every other), and wrongly in 3 of the 11 that didn't. It was off by 78 K (16%; +58 K) in 18 lowest reported temperatures of growth, against 47 K for guessing, and by 267 K (50%; +255 K) in 8 of decomposition, or 126 K (24%; +37 K) with graphite, against 86 K. Temperatures outside 50 to 650 °C count as those ends, and without graphite 9 of the 15 precursors didn't decompose below 650 °C. Most of the processes that grew the metal burn the ligands of Ru, Rh or Ir, and none confirms the model's growth from a chloride, or of a silicide or an aluminide. The model also missed our pass mark on published processes for Co, Cu, Ni, Pt, W and four nitrides, with no silicide or aluminide among them. They were listed beforehand, but the model was then changed after runs on closely related cycles, and a few weren't calculated. In rev-vdW-DF2 it grew the metal in 13 of 15 that did (7 if every adsorbate crowds every other, and 4 in RPBE), though two of those were only a Cu precursor's own decomposition. The count stayed at 13 until more of nitrogen's steps were added, which made it 14, but that came after these results had been seen, so the gain is no test. It grew the metal in just 2 of 12 more that had been set aside as poorer tests. It grew a conducting nitride in 2 of 10 that did, and only from 450 °C. Of 28 that gave an oxide, another nitride or nothing, it wrongly grew the conductor in 11 (4 with that crowding), and nothing in 14. With O₂ or O₃ as the only co-reactant, all 12 processes of Co, Cu, Ni and W really gave oxides, but it gave the metal in 7. It was off by a mean 122 K (23% of the absolute temperature; +89 K with its sign) in 11 lowest reported temperatures of growth, most of all on the nitrides, against 79 K for guessing their median. In 11 temperatures of decomposition, many only bounds and none on Cu or Ni, it was off by 264 K (51%; +264 K), or 135 K (26%; +84 K) with graphite, against 66 K. Those figures count as 650 °C the 2 that didn't grow below that, and the 7 that didn't decompose (1 with graphite)."], "members": [{"member": "Rh(111)", "note": "With shared crowding, 25 K. No calculated solid limits how fast AlHCl2 can leave, so that volatility is assumed. AlCl or AlCl3 leaves as fast as its vapour pressure in the model allows at 175 to 250 °C in rev-vdW-DF2; 275 to 375 °C in r²SCAN+rVV10; 75 and 150 to 225 °C in optB88-vdW. That rate is an upper bound, and the pressure can be several powers of ten off, so any etching, onset or end of growth there is unsure. In rev-vdW-DF2, if it is as volatile as RhI3, RhCl3's dose is over 10,000 times its vapour pressure at 50 to 575 °C, so it would probably just condense there. The model doesn't let it, so any growth there may be false. At 75 and 175 to 200 °C in rev-vdW-DF2; 300 to 325 °C in r²SCAN+rVV10; 50, 100 and 150 to 175 °C in optB88-vdW the cycles don't settle, but swing, and their mean is given. Such swings need the model's uniform layer, and may not be real. Near or below the simulated amounts of AlCl*, DFT's layers rebuild the face or react, so their saturation is unsure, and a real face may go on reacting.", "rev-vdW-DF2": 0.0, "r²SCAN+rVV10": 0.0, "optB88-vdW": 0.0, "RPBE": 0.0}, {"member": "RhAl(110)", "note": "Any metal from the precursor by itself grows at this compound face's rates, though it would soon cover the face, so such growth may be false. AlCl or AlCl3 leaves as fast as its vapour pressure in the model allows at 175 °C in rev-vdW-DF2; 50 to 75 and 150 to 175 °C in optB88-vdW. That rate is an upper bound, and the pressure can be several powers of ten off, so any etching, onset or end of growth there is unsure. In rev-vdW-DF2, if it is as volatile as RhI3, RhCl3's dose is over 10,000 times its vapour pressure at 50 to 575 °C, so it would probably just condense there. The model doesn't let it, so any growth there may be false. At 75 to 100 °C in rev-vdW-DF2; 75 and 150 °C in optB88-vdW; 75 °C in RPBE the cycles don't settle, but swing, and their mean is given. Such swings need the model's uniform layer, and may not be real. In rev-vdW-DF2 at 100 to 125 and 250 °C a dose converts or removes nearly all of the main solid in the one layer within reach, so with a deeper reach it might go on. Near or below the simulated amounts of Cl*, DFT's layers rebuild the face or react, so their saturation is unsure, and a real face may go on reacting.", "rev-vdW-DF2": 0.0, "r²SCAN+rVV10": 0.0, "optB88-vdW": 0.0, "RPBE": 0.0}], "agreement": {"margin": 25.0, "all methods but RPBE": {"on_each_member's_sign": {"agree": 0, "disagree": 0, "too_close_to_tell": 2}, "on_each_pair's_order": {"agree": 0, "disagree": 0, "too_close_to_tell": 1}}, "all methods": {"on_each_member's_sign": {"agree": 0, "disagree": 0, "too_close_to_tell": 2}, "on_each_pair's_order": {"agree": 0, "disagree": 0, "too_close_to_tell": 1}}, "r²SCAN+rVV10 against rev-vdW-DF2": {"on_each_member's_sign": {"agree": 0, "disagree": 0, "too_close_to_tell": 2}, "on_each_pair's_order": {"agree": 0, "disagree": 0, "too_close_to_tell": 1}, "mean_difference": 0.0, "mean_absolute_difference_as_percent_of_the_mean_size": null, "mean_absolute_difference_in_changes_between_members_as_percent_of_their_mean_size": null}, "optB88-vdW against rev-vdW-DF2": {"on_each_member's_sign": {"agree": 0, "disagree": 0, "too_close_to_tell": 2}, "on_each_pair's_order": {"agree": 0, "disagree": 0, "too_close_to_tell": 1}, "mean_difference": 0.0, "mean_absolute_difference_as_percent_of_the_mean_size": null, "mean_absolute_difference_in_changes_between_members_as_percent_of_their_mean_size": null}, "RPBE against rev-vdW-DF2": {"on_each_member's_sign": {"agree": 0, "disagree": 0, "too_close_to_tell": 2}, "on_each_pair's_order": {"agree": 0, "disagree": 0, "too_close_to_tell": 1}, "mean_difference": 0.0, "mean_absolute_difference_as_percent_of_the_mean_size": null, "mean_absolute_difference_in_changes_between_members_as_percent_of_their_mean_size": null}}}]}